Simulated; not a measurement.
{"property": "energy of slip along a plane", "host": "GaSb", "host_structure": "zinc-blende", "slip": "slip by 1/2[1 -1 0] on (1 1 1), in the shuffle set", "condition": "−3% of normal strain", "series": ["The slip by 1/2[1 -1 0] on (1 1 1), in the shuffle set in zinc-blende GaSb, by normal strain"], "definition": "It's the generalised stacking-fault energy: the excess over the perfect crystal, for each unit of area, as the crystal above a plane slips on that below. Its highest value is the unstable fault energy, and isn't a dislocation's Peierls barrier. On the straight path the atoms and the cell relax only along the normal. Its second half mirrors its first. On the free path they also relax sideways, at right angles to the vector. No atom relaxes along the vector, and the plane keeps its smallest cell, so a lower route may exist. The strain lies along the normal, with the plane's lattice held. Every functional's energy is at r²SCAN's constant normal stress, and counts the work done against that, which is most of the strain's effect, so their agreement on it says little.", "method": "r²SCAN, with plane waves and PAW, in a leaning periodic cell of 12 atoms with no vacuum, and one slip plane in its 21 Å. The learned potential PET-MAD mapped 165 shifts, up to 1.5 Å to either side of the straight path, in the unstrained neutral crystal. Its lowest route gave the free path's starts. The plane waves faded out smoothly about a cutoff of 360 eV, with Gaussian smearing of 0.05 eV, and energies are taken to zero width. It was relaxed on 6×6×1 (generalised) k-points, and its energy is on 11×11×1 (generalised). The DFT code's search for lower electronic states ran on each final structure, and included magnetic ones. HSE06, PBEsol and LDA repeated the highest points as single points on r²SCAN's structures, at 300, 300 and 300 eV. The structures were scaled by 0.997 for PBEsol and 0.986 for LDA, which brings the pure host to that functional's own volume. HSE06 took the coarser mesh, and its energies add r²SCAN's change from that to the finer one. There is no spin–orbit coupling, and no vibration or temperature. Neighbours are listed out to 3.24 Å, or to 1.22 times the nearest one's distance if that is more.", "known_errors": "The energy of slip hasn't been checked against measurements. Cells half as long again moved six curves' tops by 0.3% on average. A search on a wider grid, with about four times the points, found no lower unbroken path for any of 20 curves drawn at random. The effect of strain or of carriers hasn't been checked against measurements.", "doubts": ["Some of these results are doubtful; see the notes after them."], "geometry_r2SCAN": {"vector_in_the_printed_cells_ang": [2.168, -3.755, 0.0], "its_length_ang": 4.336, "gap_between_the_atomic_planes_ang": 2.609}, "straight_path": {"highest_energy_mJ_per_m2": {"r2SCAN": 1080, "HSE06": 1103, "PBEsol": 869, "LDA": 909}, "agreement": "The methods agree on the sign. They span 234, or 24% of their mean size.", "its_share_of_the_vector": 0.5, "steepest_slope_r2SCAN_GPa": 8.68, "curve_r2SCAN": {"share_of_the_vector": [0.062, 0.125, 0.188, 0.25, 0.312, 0.375, 0.438, 0.5], "energy_mJ_per_m2": [22.0, 88.5, 201, 361, 566, 798, 1002, 1080], "restoring_stress_GPa": [1.63, 3.3, 5.01, 6.74, 8.22, 8.56, 5.79, 0.0], "expansion_along_the_normal_ang": [-0.01, -0.01, -0.02, -0.03, -0.03, -0.02, 0.01, 0.02], "gap_on_the_mesh_eV": [0.69, 0.66, 0.63, 0.6, 0.59, 0.31, 0.04, 0.0], "shortest_distance_across_the_plane_ang": ["Ga–Sb 2.61", "Ga–Sb 2.63", "Ga–Sb 2.65", "Ga–Sb 2.70", "Ga–Sb 2.77", "Ga–Sb 2.87", "Ga–Sb 3.03", "Ga–Sb 3.19"]}, "at_the_highest_point_r2SCAN": {"on_the_coarser_mesh_mJ_per_m2": 1070, "nearest_inequivalent_atoms": [{"element": "Ga", "height_ang": -4.75, "neighbours_ang": "1 Sb at 2.625, 3 Sb at 2.637", "bader_charge_e": 0.34}, {"element": "Sb", "height_ang": -2.12, "neighbours_ang": "1 Ga at 2.625, 3 Ga at 2.679", "bader_charge_e": -0.29}, {"element": "Ga", "height_ang": -1.17, "neighbours_ang": "3 Sb at 2.679, 2 Sb at 3.190", "bader_charge_e": 0.38}, {"element": "Sb", "height_ang": 1.17, "neighbours_ang": "3 Ga at 2.674, 2 Ga at 3.190", "bader_charge_e": -0.44}, {"element": "Ga", "height_ang": 2.11, "neighbours_ang": "1 Sb at 2.618, 3 Sb at 2.674", "bader_charge_e": 0.36}, {"element": "Sb", "height_ang": 4.73, "neighbours_ang": "1 Ga at 2.618, 3 Ga at 2.635", "bader_charge_e": -0.36}], "cell_ang": [[4.336, 0.0, 0.0], [2.168, 3.755, 0.0], [-1.084, 1.878, 20.621]], "atoms_ang": ["Sb 2.168 1.252 1.295", "Ga 4.336 2.504 2.122", "Sb 4.336 2.504 4.736", "Ga 2.168 3.755 5.565", "Sb 2.168 3.755 8.190", "Ga 2.168 1.252 9.142", "Sb 1.084 3.129 11.482", "Ga 3.252 4.381 12.422", "Sb 3.252 4.381 15.041", "Ga 3.252 1.878 15.862", "Sb 3.252 1.878 18.476", "Ga 1.084 3.129 19.305"]}}, "free_path": {"highest_energy_mJ_per_m2": {"r2SCAN": 968, "HSE06": 995, "PBEsol": 746, "LDA": 780}, "agreement": "The methods agree on the sign. They span 249, or 29% of their mean size.", "its_share_of_the_vector": 0.5, "curve_r2SCAN": {"share_of_the_vector": [0.062, 0.125, 0.188, 0.25, 0.312, 0.375, 0.438, 0.5, 0.562, 0.625, 0.688, 0.75, 0.812, 0.875, 0.938], "energy_mJ_per_m2": [21.9, 87.8, 198, 350, 540, 745, 910, 968, 910, 745, 540, 350, 198, 87.8, 21.9], "restoring_stress_GPa": [1.62, 3.24, 4.85, 6.37, 7.47, 7.29, 4.38, 0.0, -4.38, -7.29, -7.47, -6.37, -4.85, -3.24, -1.62], "expansion_along_the_normal_ang": [-0.01, -0.01, -0.03, -0.04, -0.06, -0.08, -0.07, -0.09, -0.07, -0.08, -0.06, -0.04, -0.03, -0.01, -0.01], "move_to_the_side_ang": [-0.01, -0.04, -0.1, -0.18, -0.3, -0.45, -0.61, -0.71, -0.61, -0.45, -0.3, -0.18, -0.1, -0.04, -0.01], "gap_on_the_mesh_eV": [0.68, 0.66, 0.64, 0.61, 0.5, 0.2, 0.0, 0.0, 0.0, 0.2, 0.5, 0.61, 0.64, 0.66, 0.68], "shortest_distance_across_the_plane_ang": ["Ga–Sb 2.61", "Ga–Sb 2.63", "Ga–Sb 2.65", "Ga–Sb 2.69", "Ga–Sb 2.76", "Ga–Sb 2.85", "Ga–Sb 2.98", "Ga–Sb 3.15", "Ga–Sb 2.98", "Ga–Sb 2.85", "Ga–Sb 2.76", "Ga–Sb 2.69", "Ga–Sb 2.65", "Ga–Sb 2.63", "Ga–Sb 2.61"]}, "at_the_highest_point_r2SCAN": {"on_the_coarser_mesh_mJ_per_m2": 954, "nearest_inequivalent_atoms": [{"element": "Ga", "height_ang": -4.67, "neighbours_ang": "1 Sb at 2.624, 2 Sb at 2.636, 1 Sb at 2.645", "bader_charge_e": 0.34}, {"element": "Sb", "height_ang": -2.07, "neighbours_ang": "2 Ga at 2.624, 2 Ga at 2.705", "bader_charge_e": -0.29}, {"element": "Ga", "height_ang": -1.12, "neighbours_ang": "1 Sb at 2.624, 2 Sb at 2.705, 2 Sb at 3.146", "bader_charge_e": 0.38}, {"element": "Sb", "height_ang": 1.12, "neighbours_ang": "1 Ga at 2.641, 2 Ga at 2.702, 2 Ga at 3.146", "bader_charge_e": -0.44}, {"element": "Ga", "height_ang": 2.08, "neighbours_ang": "1 Sb at 2.612, 1 Sb at 2.641, 2 Sb at 2.702", "bader_charge_e": 0.36}, {"element": "Sb", "height_ang": 4.69, "neighbours_ang": "1 Ga at 2.612, 1 Ga at 2.631, 2 Ga at 2.637", "bader_charge_e": -0.36}], "cell_ang": [[4.336, 0.0, 0.0], [2.168, 3.755, 0.0], [-1.697, 1.524, 20.514]], "atoms_ang": ["Sb 2.378 1.373 1.349", "Ga 4.544 2.624 2.175", "Sb 4.599 2.655 4.786", "Ga 2.437 3.911 5.622", "Sb 2.148 3.744 8.224", "Ga 2.098 1.211 9.173", "Sb 0.664 2.887 11.417", "Ga 2.795 4.117 12.377", "Sb 2.851 4.150 14.989", "Ga 2.847 1.644 15.811", "Sb 2.861 1.652 18.424", "Ga 0.690 2.902 19.252"]}}, "perfect_crystal_r2SCAN": {"space_group": "F-43m (216)", "unstrained_cell_to_which_the_indices_refer": {"a_ang": 6.132, "b_ang": 6.132, "c_ang": 6.132, "alpha": 90.0, "beta": 90.0, "gamma": 90.0}, "bulk_modulus_at_fixed_shape_and_sites_GPa": 54, "unstrained_gap_eV": 0.42, "stress_xx_yy_zz_GPa_tension_positive": [-0.8, -0.8, -3.6], "atoms": [{"element": "Sb", "neighbours_ang": "1 Ga at 2.609, 3 Ga at 2.636", "bader_charge_e": -0.38}, {"element": "Ga", "neighbours_ang": "1 Sb at 2.609, 3 Sb at 2.636", "bader_charge_e": 0.38}]}, "notes_on_the_results": {"doubts": ["In HSE06 the DFT code warned of gap_may_close. That is a numerical caution on a cell with little or no gap, and not a finding."]}, "run_times": ["r²SCAN relaxation of the perfect crystal, in the DFT code (2 atoms): 9 s on 8 vCPUs (AMD EPYC).", "a search of paths of slip on the learned potential PET-MAD (8 atoms): 23 s on 16 vCPUs (AMD EPYC).", "r²SCAN single points of the perfect crystal, in the DFT code (12 atoms): 34 s on 8 vCPUs (Intel Xeon).", "r²SCAN relaxations and single points along a slip, in the DFT code, 3 runs (12 atoms): 67 to 576 s each on 16 vCPUs (AMD EPYC, AMD EPYC 9755).", "HSE06 single points on r²SCAN's structures, in the DFT code (12 atoms): 96 s on 16 vCPUs (Intel Xeon).", "PBEsol search for the perfect crystal's volume, in the DFT code (2 atoms): 5 s on 8 vCPUs (AMD EPYC).", "PBEsol single points on r²SCAN's structures, in the DFT code (12 atoms): 39 s on 16 vCPUs (AMD EPYC).", "LDA search for the perfect crystal's volume, in the DFT code (2 atoms): 4 s on 8 vCPUs (AMD EPYC).", "LDA single points on r²SCAN's structures, in the DFT code (12 atoms): 31 s on 16 vCPUs (AMD EPYC)."]}